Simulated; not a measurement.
{"material": "P4/mmm TiAlN₂(001) [rock salt (100)] on Pnnm InS(100)", "family": "metals on semiconductors and insulators", "design": {"substrate": "InS", "film": "TiAlN2", "fit": 1}, "method": "One abrupt interface between two stoichiometric slabs in vacuum, at 0 K, with the film strained to the substrate. Indices are on the axes of each space group's standard setting. Each crystal was relaxed beforehand in r²SCAN+rVV10 in VASP. The learned potential PET-MAD ranked its faces and endings, and with D3 chose the arrangement, and but for magnetic metals and some other magnets set the film's thinning and inner displacements and each slab's far face, which DFT holds as they are. r²SCAN+rVV10 in our DFT code (PAW, 480 eV, dipole correction) relaxed up to 6 Å on each side of the interface, and the same atoms of each slab alone, for up to three pairs of endings. The values are those of the pair with the highest work of separation less the cost of its two cuts, which is the potential's less what the bare slabs gain in DFT. Band edges are those of the unstrained bulk crystals in HSE06, plus any spin–orbit shift from r²SCAN in VASP, lined up by the atoms' potentials in each slab's middle, and followed to the interface along any field there.", "check_against_measurements": {"summary": "The barriers were compared with published measurements on 249 pairs, whatever face was measured and with a pair's two barriers related by its measured gap, and were 0.45 eV off for electrons and 0.53 for holes (root mean square), with the largest misses on wide gaps. Their differences between two substrates under one metal beat predicting none, though for electrons only narrowly without the gaps of over 5 eV, but those between two metals on one substrate didn't: they were 0.44 eV off against 0.38, though 70% of those measured at 0.2 eV or more had the right sign. The works were compared with those of 62 pairs, mostly from liquid drops on ceramics or glass and then raised by 28% (the median by which the solid metals' calculated surface energies exceed their liquids' measured surface tensions), and were 0.76 J/m² too high on average, most of all on nitrides, SiC and diamond, and their differences were worse than predicting none (1.04 against 0.54 J/m²). The dipole is unchecked. Where two metals' barriers were calculated to differ by 0.65 eV or more, the measured difference was typically a third of that, so a ranking of metals is the calculation's, and may not hold in real contacts. The 25 electron barriers that were calculated at 0.6 eV or less, with 1.5 eV or more for holes, were 0.5 eV too low on average. About a fifth of the library was added after this comparison: most of its magnets, ordered alloys and semimetals, every crystal of over 24 atoms, and those with Pr, Nd or a noble gas. Eleven electron barriers with those metals, seven of them Cr's, were then 0.77 eV off, or 0.43 without Cr on BN, which was 2.2 eV too low. Three more were stopped unfinished.", "properties": {"electron barrier": {"bar": "missed, with an error in a change of substrate of 0.63 eV, against a bar of 0.40 and 1.31 for predicting no change", "least_change_taken_as_resolved": "0.65 eV"}, "hole barrier": {"bar": "missed, with an error in a change of substrate of 0.80 eV, against a bar of 0.40 and 1.71 for predicting no change", "least_change_taken_as_resolved": "0.8 eV"}}, "failed": {"a barrier's change between two metals on one substrate": "an error of 0.44 eV, against a bar of 0.40 and 0.38 for predicting no change", "work of separation": "an error in a change of 1.04 J/m², against a bar of 0.45 and 0.54 for predicting no change"}}, "known_limit": "Against measurements of liquid metals on crystals with a gap, this method's works of separation did worse than predicting no change. They are those of ideal, clean faces, and can be many times the measured ones, above all on diamond, SiC and nitrides.", "warnings": ["Under this face, TiAlN₂'s ordered cell has planes with unlike shares of Al and Ti, where a random alloy's are alike. So its bare levels and the values belong to this ordering and ending, and needn't be the alloy's.", "TiAlN₂ is a small ordered cell, which stands for a crystal whose mixed atoms are usually disordered.", "Nothing tests how far the two crystals would react in time, or whether this interface could be grown. Other faces, endings or oxygen contents can give very different values."], "caution": "Some of these results are doubtful; see the notes after them.", "substrate": {"formula": "InS", "space_group": "Pnnm", "lattice_lengths_A": [4.488, 10.7, 3.954], "face": "(100)", "cells_in_the_ending": 1, "outer_planes_before_relaxing": "S, In at 1.6 Å, S at 2.2 Å, In at 2.7 Å (the cut goes through a plane of S₂, and leaves it partly filled, with S)", "on_the_relaxed_bare_face": "each element's outermost atom lies at a depth of 0.0 Å for S and 1.3 Å for In", "hse06_gap_eV": 1.89, "r2scan_rvv10_gap_without_spin_orbit_coupling_eV": 1.48, "spin_orbit_coupling_included": true, "bare_ionisation_energy_eV": 7.29, "bare_electron_affinity_eV": 5.4}, "film": {"formula": "TiAlN2", "space_group": "P4/mmm", "lattice_lengths_A": [2.923, 2.923, 4.207], "face": "(001)", "cells_in_the_ending": 1, "outer_planes_before_relaxing": "TiN, AlN at 2.1 Å", "on_the_relaxed_bare_face": "each element's outermost atom lies at a depth of 0.0 Å for N, 0.1 Å for Ti and 2.1 Å for Al", "note": "The lattice lengths are the unstrained crystal's, and the bare levels the strained film's.", "bare_work_function_eV": 1.64}, "fit": "10 cells of TiAlN₂(001) on 2 of InS(100), with [110] along [001], in 84.6 Å² and 200 atoms; the film is strained by +3.5% and −4.3% in the plane and +0.9% along its normal", "values": {"electron_barrier_eV": 0.48, "hole_barrier_eV": 1.41, "work_of_separation_J_per_m2": 1.28, "shortest_distance_across_A": 2.36, "interface_dipole_eV": -4.25}, "standard_errors": {}, "definitions": {"electron_barrier_eV": "The substrate's conduction edge less the Fermi level.", "hole_barrier_eV": "The Fermi level less the substrate's valence edge.", "work_of_separation_J_per_m2": "The energy to part the interface into two relaxed slabs, with the film still strained.", "shortest_distance_across_A": "The shortest distance between an atom of the substrate and one of the film.", "interface_dipole_eV": "How far joining raises the film's levels against the substrate's, from where a common vacuum level puts them."}, "search": ["the learned potential PET-MAD, with D3's dispersion, relaxed 32 placings of 2 pairs of endings, and has a work of separation of 1.18 J/m² for this one", "InS ends, before relaxing and in one cell of its face, in S, In at 1.6 Å, S at 2.2 Å, In at 2.7 Å (the cut goes through a plane of S₂, and leaves it partly filled, with S)", "TiAlN₂ ends, before relaxing and in one cell of its face, in TiN, AlN at 2.1 Å", "TiAlN₂'s indices are on its ordered cell's axes, and its (001) is the (100) face of its parent rock salt"], "other_endings": ["in the same DFT with TiAlN₂ ending in AlN, TiN at 2.1 Å, which ranks 0.66 J/m² behind: electron barrier 0.22 eV, hole barrier 1.66 eV, dipole −3.09 eV and work of separation 0.62 J/m², with a bare work function of 2.54 eV for TiAlN₂ and Al–S nearest across (its joined cell's furthest atom, of S, moved 1.57 Å; less sure, for a rearranged joined cell)"], "bonding": "shortest distance across 2.36 Å (Ti–S, the film's atom first); contacts within 1.17 times their covalent radii and 0.7 Å of both atoms' shortest: Ti–S 4.7 per nm² at 2.36–2.42 Å, Ti–In 2.4 per nm² at 3.13–3.14 Å", "structure": {"cell_A": [[3.954, 0.0, 0.0], [0.0, 21.4, 0.0], [0.0, 0.0, 50.4]], "symbols": "S In S In In S S In In S S In In S S In In S S In In S S In In S S In In S S In In S S In In S In S S In S In In S S In In S S In In S S In In S S In In S S In In S S In In S S In In S S In In S In S Al N Ti N Al N Ti N Al N Ti N Al N Ti N Al N Ti N Al N Ti N Al N Ti N Al N Ti N Al N Ti N Al N Ti N Al N Ti N Al N Ti N Al N Ti N Al N Ti N Al N Ti N Al N Ti N Al N Ti N Al N Ti N Al N Ti N Al N Ti N Al N Ti N Al N Ti N Al N Ti N Al N Ti N Al N Ti N Al N Ti N Al N Ti N Al N Ti N Al N Ti N Al N Ti N", "substrate_atoms": 80, "positions_from_the_learned_potential_A": [[0.0, 6.6, 6.96], [1.98, 6.92, 8.29], [1.98, 9.19, 9.44], [1.97, 4.71, 10.15], [0.0, 9.35, 11.0], [3.95, 3.4, 11.16], [0.01, 6.92, 11.82], [3.95, 1.15, 12.3], [1.98, 6.64, 13.43], [1.98, 1.64, 13.86], [1.98, 9.06, 14.03], [1.98, 4.07, 14.5], [0.0, 9.42, 15.63], [0.0, 3.71, 16.1], [0.0, 6.99, 16.27], [0.0, 1.28, 16.75], [1.98, 6.62, 17.87], [1.98, 1.64, 18.35], [1.98, 9.06, 18.51], [1.98, 4.07, 18.99], [0.0, 9.42, 20.11], [0.0, 3.71, 20.59], [0.0, 6.99, 20.76], [0.0, 1.28, 21.23], [1.98, 6.62, 22.36], [1.98, 1.64, 22.83], [1.98, 9.06, 23.0], [1.98, 4.07, 23.48], [0.0, 9.42, 24.6], [3.9, 3.8, 25.1], [3.54, 7.06, 25.46], [3.51, 1.36, 25.44], [1.51, 6.6, 27.03], [1.56, 1.71, 27.23], [1.1, 8.76, 28.34], [1.28, 4.07, 28.51], [3.07, 8.09, 30.02], [3.21, 3.33, 30.08], [3.08, 0.84, 29.1], [1.08, 0.1, 30.49], [0.0, 17.3, 6.96], [1.98, 17.62, 8.29], [1.98, 19.89, 9.44], [1.97, 15.41, 10.15], [0.0, 20.05, 11.0], [3.95, 14.1, 11.16], [0.01, 17.62, 11.82], [3.95, 11.85, 12.3], [1.98, 17.34, 13.43], [1.98, 12.34, 13.86], [1.98, 19.76, 14.03], [1.98, 14.77, 14.5], [0.0, 20.12, 15.63], [0.0, 14.41, 16.1], [0.0, 17.69, 16.27], [0.0, 11.98, 16.75], [1.98, 17.32, 17.87], [1.98, 12.34, 18.35], [1.98, 19.76, 18.51], [1.98, 14.77, 18.99], [0.0, 20.12, 20.11], [0.0, 14.41, 20.59], [0.0, 17.69, 20.76], [0.0, 11.98, 21.23], [1.98, 17.32, 22.36], [1.98, 12.34, 22.83], [1.98, 19.76, 23.0], [1.98, 14.77, 23.48], [0.0, 20.12, 24.6], [0.05, 14.5, 25.1], [0.42, 17.76, 25.46], [0.47, 12.06, 25.44], [2.45, 17.3, 27.03], [2.4, 12.41, 27.23], [2.86, 19.47, 28.34], [2.68, 14.77, 28.51], [0.91, 18.79, 30.01], [0.76, 14.02, 30.08], [0.89, 11.54, 29.1], [2.89, 10.8, 30.49], [1.0, 7.22, 43.36], [2.97, 7.21, 43.44], [2.97, 7.21, 41.27], [1.0, 7.21, 41.27], [1.0, 7.21, 39.18], [2.97, 7.22, 39.18], [2.97, 7.2, 37.08], [1.0, 7.21, 37.1], [1.0, 7.21, 34.99], [2.98, 7.19, 35.01], [2.98, 7.21, 32.91], [1.0, 7.21, 32.97], [1.0, 11.5, 43.36], [2.97, 11.49, 43.44], [2.97, 11.49, 41.27], [1.0, 11.49, 41.27], [1.0, 11.49, 39.18], [2.97, 11.5, 39.18], [2.97, 11.5, 37.08], [0.99, 11.5, 37.1], [0.99, 11.53, 34.97], [2.96, 11.51, 35.01], [2.96, 11.48, 32.86], [0.98, 11.5, 33.0], [2.97, 9.36, 43.36], [0.99, 9.35, 43.44], [1.0, 9.35, 41.27], [2.97, 9.35, 41.27], [2.97, 9.35, 39.18], [1.0, 9.36, 39.18], [0.99, 9.36, 37.09], [2.97, 9.36, 37.1], [2.97, 9.37, 35.02], [0.99, 9.34, 35.02], [0.99, 9.34, 32.99], [2.97, 9.34, 33.07], [1.0, 15.78, 43.36], [2.97, 15.77, 43.44], [2.97, 15.77, 41.27], [1.0, 15.77, 41.27], [1.0, 15.77, 39.18], [2.97, 15.78, 39.18], [2.97, 15.77, 37.08], [0.99, 15.77, 37.09], [0.99, 15.76, 34.97], [2.96, 15.77, 34.99], [2.96, 15.78, 32.95], [0.98, 15.79, 32.94], [2.97, 13.64, 43.36], [0.99, 13.63, 43.44], [1.0, 13.63, 41.27], [2.97, 13.63, 41.27], [2.97, 13.63, 39.18], [1.0, 13.64, 39.18], [0.99, 13.64, 37.08], [2.97, 13.64, 37.09], [2.96, 13.61, 34.95], [0.98, 13.65, 34.98], [0.97, 13.66, 32.82], [2.95, 13.64, 32.95], [1.0, 20.06, 43.36], [2.97, 20.05, 43.44], [2.97, 20.05, 41.27], [1.0, 20.05, 41.27], [1.0, 20.05, 39.18], [2.97, 20.06, 39.18], [2.97, 20.06, 37.09], [0.99, 20.06, 37.1], [0.99, 20.07, 35.02], [2.97, 20.04, 35.02], [2.97, 20.04, 32.99], [0.99, 20.04, 33.07], [2.97, 17.92, 43.36], [0.99, 17.91, 43.44], [1.0, 17.91, 41.27], [2.97, 17.91, 41.27], [2.97, 17.91, 39.18], [1.0, 17.92, 39.18], [0.99, 17.9, 37.08], [2.97, 17.91, 37.1], [2.97, 17.91, 34.99], [0.99, 17.89, 35.01], [0.98, 17.91, 32.91], [2.96, 17.91, 32.97], [1.0, 2.94, 43.36], [2.97, 2.93, 43.44], [2.97, 2.93, 41.27], [1.0, 2.93, 41.27], [1.0, 2.93, 39.18], [2.97, 2.94, 39.18], [2.98, 2.94, 37.08], [1.0, 2.94, 37.09], [1.0, 2.91, 34.95], [2.98, 2.95, 34.98], [2.99, 2.96, 32.83], [1.01, 2.94, 32.95], [2.97, 0.8, 43.36], [0.99, 0.79, 43.44], [1.0, 0.79, 41.27], [2.97, 0.79, 41.27], [2.97, 0.79, 39.18], [1.0, 0.8, 39.18], [1.0, 0.8, 37.08], [2.97, 0.8, 37.1], [2.98, 0.83, 34.97], [1.0, 0.81, 35.01], [1.0, 0.78, 32.86], [2.98, 0.8, 33.0], [2.97, 5.08, 43.36], [0.99, 5.07, 43.44], [1.0, 5.07, 41.27], [2.97, 5.07, 41.27], [2.97, 5.07, 39.18], [1.0, 5.08, 39.18], [1.0, 5.07, 37.08], [2.97, 5.07, 37.09], [2.98, 5.06, 34.97], [1.0, 5.07, 34.99], [1.0, 5.08, 32.95], [2.98, 5.09, 32.94]], "relaxed_positions_A": [[0.0, 6.6, 6.96], [1.98, 6.92, 8.29], [1.98, 9.19, 9.44], [1.97, 4.71, 10.15], [0.0, 9.35, 11.0], [3.95, 3.4, 11.16], [0.01, 6.92, 11.82], [3.95, 1.15, 12.3], [1.98, 6.64, 13.43], [1.98, 1.64, 13.86], [1.98, 9.06, 14.03], [1.98, 4.07, 14.5], [0.0, 9.42, 15.63], [0.0, 3.71, 16.1], [0.0, 6.99, 16.27], [0.0, 1.28, 16.75], [1.98, 6.62, 17.87], [1.98, 1.64, 18.35], [1.98, 9.06, 18.51], [1.98, 4.07, 18.99], [0.0, 9.42, 20.11], [0.0, 3.71, 20.59], [0.0, 6.99, 20.76], [0.0, 1.28, 21.23], [1.98, 6.62, 22.36], [1.98, 1.64, 22.83], [1.98, 9.06, 23.0], [1.98, 4.07, 23.48], [0.0, 9.42, 24.6], [3.95, 3.76, 25.05], [4.05, 7.06, 25.32], [3.84, 1.31, 25.58], [2.1, 6.68, 27.05], [1.88, 1.85, 27.17], [1.05, 8.94, 28.32], [0.84, 4.23, 28.56], [3.04, 7.94, 29.86], [2.86, 3.09, 30.31], [2.77, 0.7, 29.2], [0.81, 0.03, 30.58], [0.0, 17.3, 6.96], [1.98, 17.62, 8.29], [1.98, 19.89, 9.44], [1.97, 15.41, 10.15], [0.0, 20.05, 11.0], [3.95, 14.1, 11.16], [0.01, 17.62, 11.82], [3.95, 11.85, 12.3], [1.98, 17.34, 13.43], [1.98, 12.34, 13.86], [1.98, 19.76, 14.03], [1.98, 14.77, 14.5], [0.0, 20.12, 15.63], [0.0, 14.41, 16.1], [0.0, 17.69, 16.27], [0.0, 11.98, 16.75], [1.98, 17.32, 17.87], [1.98, 12.34, 18.35], [1.98, 19.76, 18.51], [1.98, 14.77, 18.99], [0.0, 20.12, 20.11], [0.0, 14.41, 20.59], [0.0, 17.69, 20.76], [0.0, 11.98, 21.23], [1.98, 17.32, 22.36], [1.98, 12.34, 22.83], [1.98, 19.76, 23.0], [1.98, 14.77, 23.48], [0.0, 20.12, 24.6], [0.0, 14.46, 25.05], [-0.1, 17.76, 25.32], [0.11, 12.01, 25.58], [1.86, 17.38, 27.06], [2.07, 12.55, 27.17], [2.92, 19.65, 28.32], [3.13, 14.93, 28.56], [0.93, 18.64, 29.86], [1.12, 13.79, 30.32], [1.2, 11.4, 29.2], [3.16, 10.73, 30.58], [1.0, 7.22, 43.45], [2.97, 7.22, 43.54], [2.97, 7.21, 41.37], [1.0, 7.22, 41.36], [1.0, 7.22, 39.27], [2.97, 7.22, 39.27], [2.97, 7.21, 37.14], [1.0, 7.21, 37.18], [1.0, 7.2, 35.03], [2.97, 7.18, 35.06], [2.97, 7.22, 32.91], [1.0, 7.22, 33.01], [1.0, 11.5, 43.45], [2.97, 11.5, 43.54], [2.97, 11.49, 41.37], [1.0, 11.5, 41.36], [1.0, 11.5, 39.27], [2.97, 11.5, 39.27], [2.98, 11.51, 37.17], [1.0, 11.5, 37.18], [1.0, 11.58, 35.02], [2.98, 11.51, 35.08], [2.99, 11.47, 32.88], [1.01, 11.5, 33.05], [2.97, 9.36, 43.45], [0.99, 9.36, 43.54], [1.0, 9.35, 41.37], [2.97, 9.36, 41.36], [2.97, 9.36, 39.27], [1.0, 9.36, 39.27], [1.0, 9.35, 37.15], [2.97, 9.36, 37.18], [2.98, 9.38, 35.07], [1.0, 9.33, 35.08], [1.0, 9.35, 33.03], [2.97, 9.34, 33.12], [1.0, 15.78, 43.45], [2.97, 15.78, 43.54], [2.97, 15.77, 41.37], [1.0, 15.78, 41.36], [1.0, 15.78, 39.27], [2.97, 15.78, 39.27], [2.97, 15.78, 37.15], [1.0, 15.77, 37.18], [1.0, 15.73, 35.02], [2.98, 15.78, 35.04], [2.98, 15.79, 32.98], [1.0, 15.78, 32.97], [2.97, 13.64, 43.45], [0.99, 13.64, 43.54], [1.0, 13.63, 41.37], [2.97, 13.64, 41.36], [2.97, 13.64, 39.27], [1.0, 13.64, 39.27], [1.0, 13.64, 37.17], [2.98, 13.64, 37.19], [2.98, 13.61, 34.99], [1.0, 13.65, 35.07], [1.01, 13.66, 32.68], [2.99, 13.63, 33.04], [1.0, 20.06, 43.45], [2.97, 20.06, 43.54], [2.97, 20.05, 41.37], [1.0, 20.06, 41.36], [1.0, 20.06, 39.27], [2.97, 20.06, 39.27], [2.97, 20.05, 37.15], [0.99, 20.06, 37.18], [0.99, 20.08, 35.07], [2.97, 20.03, 35.08], [2.97, 20.05, 33.03], [0.99, 20.04, 33.13], [2.97, 17.92, 43.45], [0.99, 17.92, 43.54], [1.0, 17.91, 41.37], [2.97, 17.92, 41.36], [2.97, 17.92, 39.27], [1.0, 17.92, 39.27], [1.0, 17.91, 37.14], [2.97, 17.91, 37.18], [2.97, 17.9, 35.03], [1.0, 17.88, 35.06], [0.99, 17.93, 32.91], [2.97, 17.92, 33.01], [1.0, 2.94, 43.45], [2.97, 2.94, 43.54], [2.97, 2.93, 41.37], [1.0, 2.94, 41.36], [1.0, 2.94, 39.27], [2.97, 2.94, 39.27], [2.97, 2.94, 37.17], [0.99, 2.94, 37.19], [0.99, 2.91, 34.99], [2.97, 2.95, 35.07], [2.96, 2.96, 32.68], [0.98, 2.93, 33.04], [2.97, 0.8, 43.45], [0.99, 0.8, 43.54], [1.0, 0.79, 41.37], [2.97, 0.8, 41.36], [2.97, 0.8, 39.27], [1.0, 0.8, 39.27], [0.99, 0.81, 37.17], [2.97, 0.8, 37.18], [2.97, 0.88, 35.02], [0.99, 0.81, 35.08], [0.98, 0.77, 32.88], [2.96, 0.8, 33.05], [2.97, 5.08, 43.45], [0.99, 5.08, 43.54], [1.0, 5.07, 41.37], [2.97, 5.08, 41.36], [2.97, 5.08, 39.27], [1.0, 5.08, 39.27], [0.99, 5.08, 37.15], [2.97, 5.07, 37.18], [2.97, 5.03, 35.02], [0.99, 5.08, 35.04], [0.99, 5.09, 32.98], [2.97, 5.08, 32.97]], "largest_force_eV_per_A": 0.052}, "notes_on_the_results": {"warnings": ["InS's bare levels, and so the dipole, are those of its partly filled plane, and may be far from a real surface's. So may the line-up, where the crystals hardly bond.", "The joined cell has rearranged, moving an atom of S in InS by 2.3 Å, and another search could end elsewhere."]}, "run_times": ["structure search with the learned potential PET-MAD and D3 (200 atoms): 514 s on 16 vCPUs (AMD EPYC).", "r²SCAN+rVV10 potentials and edges of a bulk crystal in our DFT code (8 atoms): 10 s on 16 vCPUs (Intel Xeon).", "HSE06 band edges of a bulk crystal in our DFT code (8 atoms): 8 s on 16 vCPUs (AMD EPYC).", "r²SCAN+rVV10 relaxation of a slab in our DFT code, 5 runs (80 to 200 atoms): 114 to 1,808 s each on 16 vCPUs (AMD EPYC).", "r²SCAN+rVV10 single point of a slab in our DFT code, 2 runs (200 atoms): 312 to 356 s each on 60 vCPUs (AMD EPYC, Intel Xeon).", "r²SCAN+rVV10 single point of a slab in our DFT code, 3 runs (80 to 120 atoms): 112 to 186 s each on 16 vCPUs (AMD EPYC)."]}